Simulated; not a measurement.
{"property": "how strain changes a point defect's energies", "host": "zinc-blende GaP", "formula": "GaP", "defect": "Ge on a site of P", "symbol": "Ge_P", "method": "Plane-wave PAW DFT, in a supercell of 256 sites with one k-point away from Γ, Gaussian smearing of 0.01 eV and no symmetry, at 0 K and without vibrations, dispersion or spin–orbit coupling. Each charge starts from its own lowest site, structure and spin, which a search of many sites, rebonded shapes and random moves had found in r²SCAN and HSE06, without strain. HSE06 relaxed the atoms to 0.005 eV/Å without strain, and to 0.01 at each strain of the series. DD-r²SCAN and r²SCAN each moved the atoms again, without strain. Each method has its own lattice and elastic constants, and its cutoff's middle is 390 eV in HSE06, 450 eV in DD-r²SCAN and 450 eV in r²SCAN. DD-r²SCAN is a dielectric-dependent global hybrid on r²SCAN, whose 10.7% of exact exchange is the inverse of r²SCAN's optical permittivity. G₀W₀ gives only the slope of the host's gap, on r²SCAN's orbitals and lattice and among 6×6×6 k-points. Each relaxed cell was searched for lower electronic states, with an open shell's net spin held. A strained one starts from the unstrained structure and magnetic order, so another form may come lower under strain. Dipoles come from the stress less the perfect supercell's, averaged over the defect's own symmetry. Charged formation energies have Kumagai and Oba's correction, with r²SCAN's static permittivity and its slope in the strain. Their dipoles take the band edge's own slope, in place of the program's estimated offset.", "known_error": "Against measurements, and as a share of their mean size, HSE06 missed the volumes of 12 dopants in Si, Ge, GaAs and diamond by 20% on average, the pressure shifts of 16 levels in Si, Ge, GaAs and InP by 19%, and the traceless dipoles of 6 defects in Si and diamond by 26%, with every clear sign right. Most of those levels' shifts are largely the band's own. No other host was checked, and so no oxide or nitride.", "definitions": "Strain and stress are positive in tension. The conventional cell's a lies along x and its b in the plane of x and y, and tensors are listed as xx, yy, zz, yz, xz and xy. The elastic dipole is minus the formation energy's slope in the strain, with the atoms' chemical potentials fixed. The relaxation volume is that energy's slope in the pressure, where 1 Å³ is 6.24 meV/GPa. It's the crystal's change of volume at a fixed number of sites. An atom's listed neighbours are only its nearest, and may leave out bonds that are over about a tenth longer. A charged defect's values depend on where its electrons go, and have the Fermi level tied to the valence band's top unless they name the conduction band. Where a strain splits either edge, dipoles and slopes take its mean, while the series takes the highest valence state and the lowest conduction one. Under biaxial strain the crystal is a film on the named plane with a free face, and under uniaxial stress a bar along the named direction with free sides, both by linear elasticity. Slopes are for the printed orientation under each equivalent plane or direction. The series takes at each sign the one that lowers the energy most, as if the defect could turn. Each charge is oriented and turned by itself, so the difference of two charges' printed slopes needn't be a level's.", "notes": [], "host_crystal": {"space_group": "F-43m", "a_b_c_Å": {"HSE06": [5.465, 5.465, 5.465], "DD-r²SCAN": [5.444, 5.444, 5.444], "r²SCAN": [5.452, 5.452, 5.452]}, "volume_per_atom_Å3": {"HSE06": 20.4, "DD-r²SCAN": 20.17, "r²SCAN": 20.26}, "bulk_modulus_GPa": {"HSE06": 88, "DD-r²SCAN": 91, "r²SCAN": 88}, "elastic_constants_in_HSE06_GPa": {"C11": 142, "C12": 61, "C44": 72}, "band_gap_eV": {"HSE06": 2.27, "DD-r²SCAN": 2.35, "r²SCAN": 1.85}, "gap_under_pressure_meV_per_GPa": {"HSE06": -20.1, "DD-r²SCAN": -17.8, "r²SCAN": -19.1, "G₀W₀": -13.3}, "dipole_to_add_per_unit_charge_for_the_conduction_band_in_HSE06_eV": [-1.8, -1.8, -1.8, 0.0, 0.0, 0.0]}, "states": [{"charge": 0, "net_spin_μB": 1, "structure_in_HSE06": {"point_group_within_0.04_Å": "3m", "in_words": "One Ge has 3 Ga at 2.40 Å and 1 Ga at 2.56 Å, and lies on a site of P, which in the perfect crystal has 4 neighbours at a mean 2.37 Å. The largest moments, in μB, are 0.26 on Ge and 0.14 on Ga.", "nearest_atoms_Å": ["Ge 0.00 0.00 0.00", "Ga 1.34 -1.34 -1.48", "Ga -1.48 -1.34 1.34", "Ga 1.34 1.48 1.34", "Ga -1.48 1.48 -1.48"]}, "Bader_charges_and_volumes_in_HSE06": "Ge -0.43 e and 25.7 Å³; the perfect host's Ga +0.97 e and 14.6 Å³; the perfect host's P -0.97 e and 26.2 Å³", "elastic_dipole_eV": {"HSE06": [3.7, 3.7, 3.7, 1.9, -1.9, 1.9], "DD-r²SCAN": [3.5, 3.5, 3.5, 2.0, -2.0, 2.0], "r²SCAN": [3.2, 3.2, 3.2, 2.1, -2.1, 2.1]}, "relaxation_volume_Å3": {"HSE06": 6.8, "DD-r²SCAN": 6.2, "r²SCAN": 5.9}, "slopes_of_the_formation_energy": {"meV_per_%_of_biaxial_strain": {"(0 0 1), (0 1 0), (1 0 0)": {"HSE06": -43, "DD-r²SCAN": -40, "r²SCAN": -37}}, "meV_per_%_of_strain_under_uniaxial_stress": {"[1 1 0], [1 0 -1], [0 1 1]": {"HSE06": -40, "DD-r²SCAN": -40, "r²SCAN": -40}, "[1 -1 0], [0 1 -1], [1 0 1]": {"HSE06": -1, "DD-r²SCAN": 1, "r²SCAN": 3}}}}, {"charge": -1, "net_spin_μB": 0, "structure_in_HSE06": {"point_group_within_0.04_Å": "-43m", "in_words": "One Ge has 4 Ga at 2.38 Å, and lies on a site of P, which in the perfect crystal has 4 neighbours at a mean 2.37 Å.", "nearest_atoms_Å": ["Ge 0.00 0.00 0.00", "Ga 1.38 -1.38 -1.38", "Ga -1.38 1.38 -1.38", "Ga -1.38 -1.38 1.38", "Ga 1.38 1.38 1.38"]}, "Bader_charges_and_volumes_in_HSE06": "Ge -0.48 e and 24.9 Å³", "elastic_dipole_eV": {"HSE06": [3.3, 3.3, 3.3, 0.0, 0.0, 0.0], "DD-r²SCAN": [3.2, 3.2, 3.2, 0.0, 0.0, 0.0], "r²SCAN": [3.0, 3.0, 3.0, 0.0, 0.0, 0.0]}, "relaxation_volume_Å3": {"HSE06": 6.0, "DD-r²SCAN": 5.6, "r²SCAN": 5.5}, "relaxation_volume_with_the_Fermi_level_at_the_conduction_band_Å3": {"HSE06": 9.2, "DD-r²SCAN": 8.5, "r²SCAN": 8.6}, "slopes_of_the_formation_energy": {"meV_per_%_of_biaxial_strain": {"(0 0 1), (0 1 0), (1 0 0)": {"HSE06": -38, "DD-r²SCAN": -37, "r²SCAN": -35}}, "meV_per_%_of_strain_under_uniaxial_stress": {"[1 1 0], [1 -1 0], [1 0 -1], [0 1 1], [0 1 -1], [1 0 1]": {"HSE06": -18, "DD-r²SCAN": -18, "r²SCAN": -17}}}}], "levels": [{"transition": "(0/-1)", "above_the_valence_band_eV": {"HSE06": 0.26, "DD-r²SCAN": 0.29, "r²SCAN": 0.11}, "growth_of_its_distance_from_the_valence_band_meV_per_GPa": {"HSE06": -5, "DD-r²SCAN": -3, "r²SCAN": -2}, "growth_of_its_distance_from_the_conduction_band_meV_per_GPa": {"HSE06": -15, "DD-r²SCAN": -14, "r²SCAN": -17}}], "agreement_of_the_methods": "Each of the defect's volumes and slopes has 3 methods. Of the 9 that aren't close to zero, they agree on every sign, and their range is a median 8% of the largest size. They agree on the order of the charges' volumes.", "series_in_HSE06": {"hydrostatic_pressure": {"volume_change_%": [-1.5, 0.0, 1.5], "pressure_GPa": [1.36, 0.0, -1.27], "band_gap_eV": [2.246, 2.271, 2.295], "charge_0": {"change_in_formation_energy_meV": [56, 0, -56], "mean_distance_from_Ge_to_its_4_nearest_Ga_Å": [2.427, 2.441, 2.454]}, "charge_-1": {"change_in_formation_energy_meV": [50, 0, -51], "mean_distance_from_Ge_to_its_4_nearest_Ga_Å": [2.371, 2.382, 2.393]}, "(0/-1)_above_the_valence_band_eV": [0.256, 0.262, 0.267]}, "biaxial_strain_on_(0 0 1)_unless_another_is_named": {"strain_%": [-2.0, -1.0, 0.0, 1.0, 2.0], "stress_GPa": [-3.21, -1.55, 0.0, 1.46, 2.82], "volume_change_per_unit_strain": 1.14, "band_gap_eV": [2.046, 2.16, 2.271, 2.114, 1.959], "rise_of_the_valence_top_beyond_its_mean_slope_meV": [81, 38, 0, 71, 139], "what_spin–orbit_coupling_would_add_to_that_rise_meV": [0, 0, 0, -18, -24], "charge_0": {"change_in_formation_energy_meV": [16, 19, 0, -59, -142], "mean_distance_from_Ge_to_its_4_nearest_Ga_Å": [2.415, 2.425, 2.441, 2.446, 2.449]}, "charge_-1": {"change_in_formation_energy_meV": [-6, 0, 0, -109, -215], "mean_distance_from_Ge_to_its_4_nearest_Ga_Å": [2.366, 2.374, 2.382, 2.39, 2.399]}, "(0/-1)_above_the_valence_band_eV": [0.24, 0.243, 0.262, 0.211, 0.189]}, "uniaxial_stress_along_[1 1 0]_unless_another_is_named": {"strain_%": [-1.0, 0.0, 1.0], "stress_GPa": [-1.5, 0.0, 1.44], "volume_change_per_unit_strain": 0.56, "band_gap_eV": [2.175, 2.271, 2.183], "rise_of_the_valence_top_beyond_its_mean_slope_meV": [60, 0, 34], "what_spin–orbit_coupling_would_add_to_that_rise_meV": [-17, 0, -6], "charge_0": {"direction": ["[1 -1 0]", null, "[1 1 0]"], "change_in_formation_energy_meV": [-20, 0, -40], "mean_distance_from_Ge_to_its_4_nearest_Ga_Å": [2.429, 2.441, 2.445]}, "charge_-1": {"change_in_formation_energy_meV": [-42, 0, -53], "mean_distance_from_Ge_to_its_4_nearest_Ga_Å": [2.378, 2.382, 2.386]}, "(0/-1)_above_the_valence_band_eV": [0.24, 0.262, 0.249]}}, "run_times": ["HSE06 relaxation and search for lower states of the perfect supercell, in the DFT code (256 atoms): 56 s on one H200.", "HSE06 relaxation and search for lower states, in the DFT code, 2 runs (256 atoms): 58 to 79 s each on one H100.", "HSE06 relaxations and searches for lower states under strain of the perfect supercell, in the DFT code, 3 runs (256 atoms): 96 to 100 s each on one H200.", "HSE06 relaxations and searches for lower states under strain of the perfect supercell, in the DFT code (256 atoms): 179 s on one H100.", "HSE06 relaxations and searches for lower states under strain, in the DFT code, 2 runs (256 atoms): 453 to 584 s each on one H100.", "DD-r²SCAN relaxation and search for lower states of the perfect supercell, in the DFT code (256 atoms): 72 s on one H100.", "DD-r²SCAN relaxation and search for lower states, in the DFT code, 2 runs (256 atoms): 79 to 108 s each on one H100.", "r²SCAN relaxation and search for lower states of the perfect supercell, in the DFT code (256 atoms): 176 s on 32 vCPUs (AMD EPYC).", "r²SCAN relaxation and search for lower states, in the DFT code, 2 runs (256 atoms): 267 to 375 s each on 32 vCPUs (Intel Xeon)."]}